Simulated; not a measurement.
{"material": "F-43m AlP(110) on R-3m CsICl₂(01-12)", "family": "junctions of semiconductors and insulators", "design": {"substrate": "CsICl2", "film": "AlP", "fit": 1}, "method": "One abrupt interface between two stoichiometric slabs in vacuum, at 0 K, with the film strained to the substrate. Indices are on the axes of each space group's standard setting. Each crystal was relaxed beforehand in r²SCAN+rVV10 in VASP. The learned potential PET-MAD ranked its faces and endings, and with D3 chose the arrangement, and but for magnetic metals and some other magnets set the film's thinning and inner displacements and each slab's far face, which DFT holds as they are. r²SCAN+rVV10 in our DFT code (PAW, 480 eV, dipole correction) relaxed up to 6 Å on each side of the interface, and the same atoms of each slab alone, for up to three pairs of endings. The values are those of the pair with the highest work of separation less the cost of its two cuts, which is the potential's less what the bare slabs gain in DFT. Band edges are those of the unstrained bulk crystals in HSE06, plus any spin–orbit shift from r²SCAN in VASP, lined up by the atoms' potentials in each slab's middle, and followed to the interface along any field there.", "check_against_measurements": {"summary": "The valence offsets were compared with published measurements on 103 pairs, whatever face was measured, and the conduction offsets on 40, many of them derived from measured gaps. They were 0.91 and 0.93 eV off (root mean square). Half of the valence offsets were within 0.38 eV, but 19 missed by over 1 eV, and the worst by 3.9 eV. Sorted afterwards, those with a face that is said to be made neutral by a partly filled plane, or with a warning of a field, did no better than predicting no change, and those with a gap of over 6 eV were about 1.2 eV off. The work and the dipole are unchecked. About a fifth of the library was added after this comparison: most of its magnets, ordered alloys and semimetals, every crystal of over 24 atoms, and those with Pr, Nd or a noble gas.", "properties": {"valence offset": {"bar": "missed, with a mean error in a change of 0.92 eV, against a bar of 0.35 and 1.76 for predicting no change", "least_change_taken_as_resolved": "0.95 eV"}, "conduction offset": {"bar": "missed, with a mean error in a change of 0.70 eV, against a bar of 0.35 and 1.42 for predicting no change", "least_change_taken_as_resolved": "0.95 eV"}}}, "known_limit": "Our DFT code often warns that a k-mesh, which is shifted off Γ, lacks the crystal's symmetry. For 107 bulk crystals with that warning, the HSE06 gaps were within 0.1 eV of VASP's. Its effect on the slabs is untested.", "warnings": ["Nothing tests how far the two crystals would react in time, or whether this interface could be grown. Other faces, endings or oxygen contents can give very different values."], "caution": "Some of these results are doubtful; see the notes after them.", "substrate": {"formula": "CsICl2", "space_group": "R-3m", "lattice_lengths_A": [6.236, 6.236, 12.248], "face": "(01-12)", "cells_in_the_ending": 1, "outer_planes_before_relaxing": "Cl, CsI at 1.7 Å", "on_the_relaxed_bare_face": "each element's outermost atom lies at a depth of 0.0 Å for Cl, 1.6 Å for I and 1.8 Å for Cs", "hse06_gap_eV": 3.21, "r2scan_rvv10_gap_without_spin_orbit_coupling_eV": 2.47, "spin_orbit_coupling_included": true, "bare_ionisation_energy_eV": 6.86, "bare_electron_affinity_eV": 3.65}, "film": {"formula": "AlP", "space_group": "F-43m", "lattice_lengths_A": [5.464, 5.464, 5.464], "face": "(110)", "cells_in_the_ending": 1, "outer_planes_before_relaxing": "AlP, AlP at 1.9 Å", "on_the_relaxed_bare_face": "each element's outermost atom lies at a depth of 0.0 Å for P and 0.6 Å for Al", "note": "The lattice lengths are the unstrained crystal's, and the bare levels the strained film's.", "hse06_gap_eV": 2.27, "r2scan_rvv10_gap_without_spin_orbit_coupling_eV": 1.86, "spin_orbit_coupling_included": false, "bare_ionisation_energy_eV": 6.18, "bare_electron_affinity_eV": 3.91}, "fit": "5 cells of AlP(110) on 3 of CsICl₂(01-12), with [001] along [01-1-1], in 101.8 Å² and 160 atoms; the film is strained by −0.4% and −3.1% in the plane and +0.9% along its normal", "values": {"valence_offset_eV": 0.08, "conduction_offset_eV": -0.86, "work_of_separation_J_per_m2": 0.77, "shortest_distance_across_A": 2.13, "interface_dipole_eV": -0.6, "alignment": "between types I and II, as the two valence edges are nearly level"}, "standard_errors": {}, "definitions": {"valence_offset_eV": "The film's valence edge less the substrate's.", "conduction_offset_eV": "The film's conduction edge less the substrate's.", "work_of_separation_J_per_m2": "The energy to part the interface into two relaxed slabs, with the film still strained.", "shortest_distance_across_A": "The shortest distance between an atom of the substrate and one of the film.", "interface_dipole_eV": "How far joining raises the film's levels against the substrate's, from where a common vacuum level puts them."}, "search": ["the learned potential PET-MAD, with D3's dispersion, relaxed 32 placings, and has a work of separation of 0.78 J/m² for this one", "CsICl₂ ends, before relaxing and in one cell of its face, in Cl, CsI at 1.7 Å", "AlP ends, before relaxing and in one cell of its face, in AlP, AlP at 1.9 Å"], "other_endings": [], "bonding": "shortest distance across 2.13 Å (Al–Cl, the film's atom first); contacts within 1.17 times their covalent radii and 0.7 Å of both atoms' shortest: Al–Cl 2.9 per nm² at 2.13–2.29 Å, P–I 2.0 per nm² at 2.46 Å", "structure": {"cell_A": [[5.444, 0.0, 0.0], [0.0, 18.709, 0.0], [0.0, 0.0, 53.76]], "symbols": "Cl Cs I Cl Cl Cs I Cl Cl Cs I Cl Cl Cs I Cl Cl Cs I Cl Cl Cs I Cl Cl Cs I Cl Cl Cs I Cl Cl Cs I Cl Cl Cs I Cl Cl Cs I Cl Cl Cs I Cl Cl Cs I Cl Cl Cs I Cl Cl Cs I Cl Al P Al P Al P Al P Al P Al P Al P Al P Al P Al P Al P Al P Al P Al P Al P Al P Al P Al P Al P Al P Al P Al P Al P Al P Al P Al P Al P Al P Al P Al P Al P Al P Al P Al P Al P Al P Al P Al P Al P Al P Al P Al P Al P Al P Al P Al P Al P Al P Al P Al P", "substrate_atoms": 60, "positions_from_the_learned_potential_A": [[1.22, 3.11, 7.02], [2.05, 0.01, 8.86], [4.77, 3.12, 8.69], [2.85, 3.12, 10.44], [4.81, 0.01, 11.15], [0.17, 3.12, 12.85], [2.89, 0.0, 12.85], [0.98, 0.0, 14.54], [2.93, 3.12, 15.22], [3.74, 0.0, 16.9], [1.02, 3.12, 16.9], [4.55, 3.12, 18.59], [1.06, 0.0, 19.27], [1.87, 3.12, 20.96], [4.59, 0.0, 20.96], [2.71, 0.11, 22.69], [4.65, 3.12, 23.5], [0.17, 18.6, 24.77], [2.95, 3.11, 25.27], [0.86, 3.12, 27.13], [1.22, 9.35, 7.02], [2.05, 6.24, 8.86], [4.77, 9.36, 8.69], [2.85, 9.36, 10.44], [4.81, 6.24, 11.15], [0.17, 9.35, 12.85], [2.89, 6.24, 12.85], [0.98, 6.24, 14.54], [2.93, 9.35, 15.22], [3.74, 6.24, 16.9], [1.02, 9.35, 16.9], [4.55, 9.35, 18.59], [1.06, 6.24, 19.27], [1.87, 9.35, 20.96], [4.59, 6.24, 20.96], [2.71, 6.14, 22.69], [4.76, 9.24, 23.47], [0.16, 6.34, 24.76], [3.33, 8.42, 26.8], [0.91, 10.68, 27.32], [1.22, 15.59, 7.02], [2.05, 12.48, 8.86], [4.77, 15.59, 8.69], [2.85, 15.59, 10.44], [4.81, 12.48, 11.15], [0.17, 15.59, 12.85], [2.89, 12.47, 12.85], [0.98, 12.47, 14.54], [2.93, 15.59, 15.22], [3.74, 12.47, 16.9], [1.02, 15.59, 16.9], [4.55, 15.59, 18.59], [1.06, 12.47, 19.27], [1.87, 15.59, 20.96], [4.59, 12.47, 20.96], [2.57, 12.47, 22.53], [4.76, 15.7, 23.46], [5.1, 12.46, 24.69], [3.31, 16.55, 26.8], [0.9, 14.28, 27.31], [2.15, 5.0, 46.1], [1.02, 3.13, 46.74], [5.3, 3.13, 44.68], [3.9, 5.0, 44.57], [2.55, 5.0, 42.62], [1.15, 3.13, 42.67], [5.29, 3.13, 40.7], [3.9, 5.0, 40.7], [2.57, 5.0, 38.76], [1.18, 3.13, 38.76], [5.29, 3.13, 36.81], [3.9, 5.0, 36.81], [2.57, 5.0, 34.86], [1.18, 3.13, 34.86], [5.32, 3.13, 32.9], [3.9, 4.98, 32.91], [2.64, 4.93, 30.89], [1.17, 3.13, 30.93], [5.15, 3.13, 29.07], [3.75, 4.97, 28.81], [2.15, 8.74, 46.1], [1.02, 6.87, 46.74], [5.3, 6.87, 44.68], [3.9, 8.74, 44.57], [2.55, 8.74, 42.62], [1.15, 6.87, 42.67], [5.29, 6.87, 40.7], [3.9, 8.74, 40.7], [2.57, 8.74, 38.76], [1.18, 6.87, 38.76], [5.29, 6.87, 36.81], [3.9, 8.74, 36.81], [2.57, 8.74, 34.86], [1.18, 6.87, 34.86], [5.27, 6.85, 32.95], [3.88, 8.74, 32.88], [2.45, 8.79, 30.97], [1.24, 6.81, 31.06], [4.98, 6.69, 29.54], [4.01, 8.75, 29.15], [2.15, 12.48, 46.1], [1.02, 10.61, 46.74], [5.3, 10.61, 44.68], [3.9, 12.48, 44.57], [2.55, 12.49, 42.62], [1.15, 10.61, 42.67], [5.29, 10.61, 40.7], [3.9, 12.48, 40.7], [2.57, 12.48, 38.76], [1.18, 10.61, 38.76], [5.29, 10.61, 36.81], [3.9, 12.48, 36.81], [2.57, 12.48, 34.86], [1.18, 10.61, 34.86], [5.27, 10.63, 32.93], [3.87, 12.49, 32.93], [2.6, 12.49, 30.93], [1.12, 10.66, 31.0], [5.18, 10.83, 29.09], [3.64, 12.49, 28.89], [2.15, 16.23, 46.1], [1.02, 14.35, 46.74], [5.3, 14.35, 44.68], [3.9, 16.22, 44.57], [2.55, 16.23, 42.62], [1.15, 14.36, 42.67], [5.29, 14.35, 40.7], [3.9, 16.23, 40.7], [2.57, 16.22, 38.76], [1.18, 14.35, 38.76], [5.29, 14.35, 36.81], [3.9, 16.23, 36.81], [2.57, 16.22, 34.86], [1.18, 14.35, 34.86], [5.27, 14.34, 32.93], [3.88, 16.23, 32.88], [2.45, 16.18, 30.97], [1.12, 14.31, 30.99], [5.18, 14.14, 29.08], [4.01, 16.22, 29.15], [2.15, 1.26, 46.1], [1.02, 18.09, 46.74], [5.3, 18.09, 44.68], [3.9, 1.26, 44.57], [2.55, 1.26, 42.62], [1.15, 18.1, 42.67], [5.29, 18.1, 40.7], [3.9, 1.26, 40.7], [2.57, 1.26, 38.76], [1.18, 18.1, 38.76], [5.29, 18.1, 36.81], [3.9, 1.26, 36.81], [2.57, 1.26, 34.86], [1.18, 18.1, 34.86], [5.27, 18.12, 32.95], [3.9, 1.28, 32.91], [2.64, 1.32, 30.89], [1.24, 18.16, 31.06], [4.98, 18.29, 29.54], [3.74, 1.29, 28.82]], "relaxed_positions_A": [[1.22, 3.11, 7.02], [2.05, 0.01, 8.86], [4.77, 3.12, 8.69], [2.85, 3.12, 10.44], [4.81, 0.01, 11.15], [0.17, 3.12, 12.85], [2.89, 0.0, 12.85], [0.98, 0.0, 14.54], [2.93, 3.12, 15.22], [3.74, 0.0, 16.9], [1.02, 3.12, 16.9], [4.55, 3.12, 18.59], [1.06, 0.0, 19.27], [1.87, 3.12, 20.96], [4.59, 0.0, 20.96], [2.72, 0.12, 22.69], [4.63, 3.12, 23.55], [0.18, 18.58, 24.76], [2.93, 3.12, 25.28], [0.82, 3.12, 27.07], [1.22, 9.35, 7.02], [2.05, 6.24, 8.86], [4.77, 9.36, 8.69], [2.85, 9.36, 10.44], [4.81, 6.24, 11.15], [0.17, 9.35, 12.85], [2.89, 6.24, 12.85], [0.98, 6.24, 14.54], [2.93, 9.35, 15.22], [3.74, 6.24, 16.9], [1.02, 9.35, 16.9], [4.55, 9.35, 18.59], [1.06, 6.24, 19.27], [1.87, 9.35, 20.96], [4.59, 6.24, 20.96], [2.72, 6.11, 22.69], [4.77, 9.22, 23.44], [0.18, 6.35, 24.77], [3.3, 8.39, 26.81], [0.91, 10.68, 27.28], [1.22, 15.59, 7.02], [2.05, 12.48, 8.86], [4.77, 15.59, 8.69], [2.85, 15.59, 10.44], [4.81, 12.48, 11.15], [0.17, 15.59, 12.85], [2.89, 12.47, 12.85], [0.98, 12.47, 14.54], [2.93, 15.59, 15.22], [3.74, 12.47, 16.9], [1.02, 15.59, 16.9], [4.55, 15.59, 18.59], [1.06, 12.47, 19.27], [1.87, 15.59, 20.96], [4.59, 12.47, 20.96], [2.56, 12.47, 22.53], [4.78, 15.72, 23.44], [5.1, 12.47, 24.67], [3.27, 16.59, 26.83], [0.89, 14.28, 27.27], [2.15, 5.0, 46.12], [1.01, 3.13, 46.75], [5.29, 3.13, 44.7], [3.89, 5.0, 44.59], [2.55, 5.0, 42.64], [1.15, 3.13, 42.69], [5.29, 3.13, 40.72], [3.89, 5.0, 40.72], [2.56, 5.0, 38.77], [1.17, 3.13, 38.77], [5.29, 3.13, 36.82], [3.89, 5.0, 36.82], [2.56, 5.0, 34.88], [1.17, 3.13, 34.88], [5.32, 3.13, 32.91], [3.89, 4.98, 32.91], [2.65, 4.94, 30.88], [1.17, 3.13, 30.92], [5.15, 3.13, 29.07], [3.75, 4.97, 28.79], [2.15, 8.74, 46.12], [1.01, 6.87, 46.75], [5.29, 6.87, 44.7], [3.89, 8.74, 44.59], [2.55, 8.75, 42.64], [1.15, 6.87, 42.69], [5.29, 6.87, 40.72], [3.89, 8.74, 40.72], [2.56, 8.74, 38.77], [1.17, 6.87, 38.77], [5.29, 6.87, 36.82], [3.89, 8.74, 36.82], [2.56, 8.74, 34.88], [1.17, 6.87, 34.88], [5.27, 6.86, 32.96], [3.87, 8.74, 32.89], [2.46, 8.8, 30.97], [1.25, 6.82, 31.05], [5.0, 6.68, 29.51], [4.02, 8.74, 29.14], [2.15, 12.49, 46.12], [1.01, 10.61, 46.75], [5.29, 10.61, 44.7], [3.89, 12.48, 44.59], [2.55, 12.49, 42.64], [1.15, 10.62, 42.69], [5.29, 10.61, 40.72], [3.89, 12.49, 40.72], [2.56, 12.49, 38.77], [1.17, 10.61, 38.77], [5.29, 10.61, 36.82], [3.89, 12.49, 36.82], [2.56, 12.49, 34.88], [1.17, 10.61, 34.88], [5.27, 10.63, 32.94], [3.86, 12.49, 32.93], [2.6, 12.49, 30.91], [1.11, 10.66, 30.99], [5.18, 10.83, 29.06], [3.63, 12.49, 28.85], [2.15, 16.23, 46.12], [1.01, 14.36, 46.75], [5.29, 14.36, 44.7], [3.89, 16.23, 44.59], [2.55, 16.23, 42.64], [1.15, 14.36, 42.69], [5.29, 14.36, 40.72], [3.89, 16.23, 40.72], [2.56, 16.23, 38.77], [1.17, 14.36, 38.77], [5.29, 14.36, 36.82], [3.89, 16.23, 36.82], [2.56, 16.23, 34.88], [1.17, 14.36, 34.88], [5.27, 14.34, 32.94], [3.88, 16.23, 32.89], [2.46, 16.17, 30.97], [1.11, 14.31, 30.98], [5.18, 14.14, 29.05], [4.02, 16.23, 29.14], [2.15, 1.26, 46.12], [1.01, 18.1, 46.75], [5.29, 18.1, 44.7], [3.89, 1.26, 44.59], [2.55, 1.26, 42.64], [1.15, 18.1, 42.69], [5.29, 18.1, 40.72], [3.89, 1.26, 40.72], [2.56, 1.26, 38.77], [1.17, 18.1, 38.77], [5.29, 18.1, 36.82], [3.89, 1.26, 36.82], [2.56, 1.26, 34.88], [1.17, 18.1, 34.88], [5.27, 18.11, 32.96], [3.89, 1.28, 32.91], [2.65, 1.33, 30.88], [1.25, 18.16, 31.05], [5.0, 18.29, 29.52], [3.74, 1.29, 28.8]], "largest_force_eV_per_A": 0.076}, "notes_on_the_results": {"warnings": ["The joined cell has rearranged, moving an atom of I in CsICl₂ by 2.2 Å, and another search could end elsewhere.", "The crystals have begun to react or mix, and the values include that. These atoms have lost at least half of their shortest bonds to their own crystal, and are bonded to the other: 2 I of CsICl₂ (from Cl to P) and 2 Cl of CsICl₂ (from I to Al)."]}, "run_times": ["structure search with the learned potential PET-MAD and D3 (160 atoms): 287 s on 16 vCPUs (AMD EPYC).", "r²SCAN+rVV10 potentials and edges of a bulk crystal in our DFT code, 2 runs (2 to 4 atoms): 6 to 12 s each on 16 vCPUs (AMD EPYC, Intel Xeon).", "HSE06 band edges of a bulk crystal in our DFT code, 2 runs (2 to 4 atoms): 4 to 6 s each on 16 vCPUs (AMD EPYC).", "r²SCAN+rVV10 relaxation of a slab in our DFT code, 3 runs (60 to 160 atoms): 116 to 206 s each on 16 vCPUs (AMD EPYC, Intel Xeon).", "r²SCAN+rVV10 single point of a slab in our DFT code, 3 runs (60 to 160 atoms): 34 to 172 s each on 16 vCPUs (AMD EPYC, Intel Xeon)."]}